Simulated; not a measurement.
{"formula": "Na3POSe3", "space_group": "Cmc2_1", "property": "band gap", "method": {"name": "HSE06, without phonons or spin–orbit coupling, but for the values that name the coupling", "program": "dft", "known_error": "In our tests on 150 semiconductors to which it gave 1 to 4 eV, HSE06 missed the measured gap by 0.3 eV on average, and was up to about 1 eV too narrow in ionic ones."}, "structure": {"cell": {"a": 9.845, "b": 12.169, "c": 6.077}, "sites": [["Na", "4a", 0, 0.1454, 0], ["Na", "8b", 0.2001, 0.3844, 0.0728], ["P", "4a", 0, 0.2939, 0.4425], ["O", "4a", 0, 0.3083, 0.1921], ["Se", "4a", 0, 0.1144, 0.5181], ["Se", "8b", 0.1854, 0.367, 0.5848]], "relaxed_in": "r²SCAN", "starting_structure": "a guess, made by putting other elements into another crystal's structure, and relaxing or resizing it with learned potentials"}, "values": {"band_gap_eV": 3.0, "gap_type": "direct", "valence_top_at": "Γ", "conduction_bottom_at": "Γ", "least_direct_gap_eV": 3.0, "band_gap_with_spin_orbit_eV": 2.99}, "ground_state": {"method": "r²SCAN", "program": "dft", "energy_above_hull_meV_per_atom": 0, "band_gap_eV": 2.46, "magnetic_order": "none"}, "notes_on_the_results": {"notes": ["The gap with spin–orbit coupling is HSE06's, less the 0.01 eV that the coupling takes from the gap in r²SCAN on this structure."]}, "run_times": {"this_property": ["HSE06 single point with band energies (16 atoms, 36 k-points, bands at 4 k-points): 30 s on 16 vCPUs (Intel Xeon).", "r²SCAN+SOC single point with band energies (16 atoms, 32 k-points, with a search for the band edges over many further k-points): 47 s on 16 vCPUs (AMD EPYC).", "Together these used 21 vCPU-minutes.", "Of these, the runs added for a study of the band edges with spin–orbit coupling (methods run: r²SCAN+SOC) used 13 vCPU-minutes.", "A calculation may also rest on runs that weren't added for it."]}}